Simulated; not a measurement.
{"property": "segregation of a dopant, solute or vacancy to a planar fault", "host": "Ru", "host_structure": "hcp", "fault": "top of the slip by 1/3[1 -1 0 0] on (0 0 0 1)", "guest": "P on a site of Ru", "series": ["Guests on sites of Ru at the top of the slip by 1/3[1 -1 0 0] on (0 0 0 1) in hcp Ru"], "definition": "A segregation energy is that of the cell with the guest at a site, less that with it at the reference, 9.7 Å from the fault's middle. A negative one means that the fault binds the guest. The crystal has slipped by 0.56 of the vector, where its energy is highest, so a negative one lowers the barrier to slip.", "method": "r²SCAN, with plane waves and PAW, in a fixed periodic cell of 120 sites, in which the faults lie 21 Å apart and the guest 9.4 Å from its images. The learned potential PET-MAD, which knows no charge, relaxed 15 starts, with the guest or its neighbours pushed off each site. r²SCAN relaxed every atom, from each ideal site, keeping each start's symmetry, with each atomic plane's centre held sideways. The plane waves faded out smoothly about a cutoff of 450 eV, with Gaussian smearing of 0.2 eV, and energies are taken to zero width. It was relaxed on 4×4×1 k-points, and its energy is on 7×7×2. The DFT code's search for lower electronic states ran on each final structure, on the coarser mesh, and included magnetic ones. PBEsol and RPBE repeated the main sites as single points on r²SCAN's structures, at 360 and 360 eV. The structures were scaled by 0.996 for PBEsol and 1.011 for RPBE, which brings the pure host to that functional's own volume. There is no spin–orbit coupling, and no vibration or temperature. Neighbours are listed out to 3.22 Å, or to 1.22 times the nearest one's distance if that is more.", "known_errors": "These segregation energies haven't been checked against measurements. Wider or longer cells, or denser k-meshes, moved the energies of ten substitutional solutes in nonmagnetic elemental metals by 0.005 eV (5%) on average, and at most by 0.02. Larger cells weren't tried in compounds. A search with three times the starts and no symmetry changed one of 13 cases drawn at random, none of them an interstitial, by over 0.01 eV. That was Ni in TiN, by 0.06, which can leave its site in several directions. A metal's expansion is an estimate, corrected by the finer mesh's stress and a guessed stiffness, and can differ by 0.05 Å from its relaxed structure's.", "segregation_energy_on_the_site_nearest_the_fault's_middle_eV": {"r2SCAN": -0.676, "PBEsol": -0.654, "RPBE": -0.626}, "agreement": "The methods agree on the sign. They span 0.05, or 8% of their mean size.", "sites": [{"height_ang": -1.15, "segregation_energy_eV": {"r2SCAN": -0.676, "PBEsol": -0.654, "RPBE": -0.626}, "r2SCAN": {"without_the_guest": {"neighbours_ang": "3 Ru at 2.618, 2 Ru at 2.673, 6 Ru at 2.704, 1 Ru at 3.219", "bader_charge_e": -0.02}, "neighbours_ang": "1 Ru at 2.545, 2 Ru at 2.560, 2 Ru at 2.575, 2 Ru at 2.580, 2 Ru at 2.811, 2 Ru at 2.820", "move_off_the_site_ang": 0.13, "bader_charge_e": -0.38, "segregation_on_the_coarser_mesh_eV": -0.652}}, {"height_ang": -3.25, "segregation_energy_eV": {"r2SCAN": 0.033, "PBEsol": 0.031, "RPBE": 0.028}, "r2SCAN": {"without_the_guest": {"neighbours_ang": "3 Ru at 2.618, 3 Ru at 2.633, 6 Ru at 2.704", "bader_charge_e": 0.02}, "neighbours_ang": "1 Ru at 2.504, 2 Ru at 2.578, 2 Ru at 2.673, 2 Ru at 2.689, 2 Ru at 2.697, 1 Ru at 2.703, 2 Ru at 2.756", "move_off_the_site_ang": 0.09, "bader_charge_e": -0.35, "segregation_on_the_coarser_mesh_eV": 0.044}}, {"height_ang": -5.37, "segregation_energy_eV": {"r2SCAN": 0.047}, "r2SCAN": {"without_the_guest": {"neighbours_ang": "3 Ru at 2.633, 3 Ru at 2.654, 6 Ru at 2.704", "bader_charge_e": 0.0}, "neighbours_ang": "2 Ru at 2.600, 1 Ru at 2.612, 2 Ru at 2.644, 1 Ru at 2.659, 2 Ru at 2.697, 2 Ru at 2.719, 2 Ru at 2.741", "move_off_the_site_ang": 0.05, "bader_charge_e": -0.38, "segregation_on_the_coarser_mesh_eV": 0.073}}, {"height_ang": -7.52, "segregation_energy_eV": {"r2SCAN": -0.019}, "r2SCAN": {"without_the_guest": {"neighbours_ang": "3 Ru at 2.643, 3 Ru at 2.654, 6 Ru at 2.704", "bader_charge_e": -0.01}, "neighbours_ang": "3 Ru at 2.620, 2 Ru at 2.649, 1 Ru at 2.661, 2 Ru at 2.715, 4 Ru at 2.722", "move_off_the_site_ang": 0.02, "bader_charge_e": -0.39, "segregation_on_the_coarser_mesh_eV": 0.005}}, {"height_ang": 9.65, "role": "the reference", "stands_at_eV": 0.0, "r2SCAN": {"without_the_guest": {"neighbours_ang": "3 Ru at 2.636, 3 Ru at 2.643, 6 Ru at 2.704", "bader_charge_e": 0.0}, "neighbours_ang": "3 Ru at 2.619, 2 Ru at 2.637, 1 Ru at 2.642, 2 Ru at 2.708, 2 Ru at 2.715, 2 Ru at 2.722", "move_off_the_site_ang": 0.02, "bader_charge_e": -0.37}}], "change_in_the_fault's_energy_for_each_percent_of_those_sites_mJ_per_m2": {"about": "It's an estimate for dilute guests spread at random, with no segregation. One part sums the energies on the 6 atomic planes of Ru nearest the fault, and is uncertain by about 2.9, from the reference alone. The other is from the fault's own stress, as each per cent changes the lattice by −0.034%, taken as alike along all axes.", "r2SCAN": -30.5, "its_parts": {"from_the_sites": -30.2, "from_the_lattice": -0.3}}, "relaxation_volume_at_the_reference_from_the_cell's_pressure_r2SCAN_ang3": -1.4, "clean_fault_r2SCAN": {"energy_mJ_per_m2": 1026, "expansion_along_the_normal_ang": 0.11, "volume_for_each_site_ang3": 13.57}, "perfect_crystal_r2SCAN": {"space_group": "P6_3/mmc (194)", "unstrained_cell_to_which_the_indices_refer": {"a_ang": 2.704, "b_ang": 2.704, "c_ang": 4.263, "alpha": 90.0, "beta": 90.0, "gamma": 120.0}, "bulk_modulus_at_fixed_shape_and_sites_GPa": 338}, "structures_r2SCAN": {"about": "The atoms are those nearest the guest, in Å from it, with z along the fault's normal.", "cell_ang": [[8.113, -4.684, 0.0], [0.0, 9.368, 0.0], [0.0, 0.874, 21.427]], "at_a_height_of_-1.15_ang": ["P 0.000 0.000 0.000", "Ru 0.000 1.446 -2.095", "Ru -1.317 -0.043 2.195", "Ru 1.317 -0.043 2.195", "Ru 1.362 2.184 0.076", "Ru -1.362 2.184 0.076", "Ru -1.336 -0.895 -2.018", "Ru 1.336 -0.895 -2.018", "Ru -1.349 -2.464 0.112", "Ru 1.349 -2.464 0.112", "Ru 2.817 -0.126 0.025", "Ru -2.817 -0.126 0.025", "Ru 0.000 2.336 2.361", "Ru 0.000 -2.414 2.377", "Ru 2.702 1.433 -2.062", "Ru -2.702 1.433 -2.062", "Ru 0.000 -3.246 -2.028", "Ru 0.000 -0.124 -4.166", "Ru 2.712 2.328 2.351", "Ru -2.712 2.328 2.351", "Ru -2.727 -2.375 2.365", "Ru 2.727 -2.375 2.365", "Ru 0.000 0.740 4.411", "Ru -1.350 3.770 -2.057", "Ru 1.350 3.770 -2.057", "Ru 0.000 4.528 0.048", "Ru 4.053 2.198 0.037", "Ru -4.053 2.198 0.037", "Ru 2.695 -3.240 -2.057"], "at_the_reference": ["P 0.000 0.000 0.000", "Ru 1.344 0.768 -2.111", "Ru -1.344 0.768 -2.111", "Ru 0.000 -1.558 -2.107", "Ru 1.340 0.766 2.138", "Ru -1.340 0.766 2.138", "Ru 0.000 -1.554 2.137", "Ru 1.342 2.352 0.017", "Ru -1.342 2.352 0.017", "Ru 2.715 -0.024 0.018", "Ru -2.715 -0.024 0.018", "Ru -1.372 -2.351 0.019", "Ru 1.372 -2.351 0.019", "Ru 0.000 3.124 -2.118", "Ru -2.709 -1.570 -2.116", "Ru 2.709 -1.570 -2.116", "Ru 0.000 3.122 2.143", "Ru -2.709 -1.570 2.145", "Ru 2.709 -1.570 2.145", "Ru 0.000 -0.010 -4.236", "Ru 0.000 -0.008 4.252", "Ru -2.705 3.116 -2.113", "Ru 4.056 0.773 -2.116", "Ru -4.056 0.773 -2.116", "Ru -1.352 -3.912 -2.115", "Ru 1.352 -3.912 -2.115", "Ru 2.706 3.116 2.142", "Ru -2.706 3.116 2.142", "Ru 1.352 -3.913 2.144", "Ru 4.054 2.332 0.019"]}, "run_times": ["r²SCAN relaxation of the perfect crystal, in the DFT code (2 atoms): 19 s on 8 vCPUs (AMD EPYC).", "r²SCAN single points of the perfect crystal, in the DFT code (10 atoms): 38 s on 8 vCPUs (AMD EPYC).", "r²SCAN relaxations and single points along a slip, in the DFT code, 2 runs (10 atoms): 110 to 1,107 s each on 16 vCPUs (AMD EPYC).", "a search of a guest's sites and forms on the learned potential PET-MAD (120 atoms): 52 s on 16 vCPUs (Intel Xeon).", "r²SCAN runs of the wide cell without a guest, in the DFT code, 2 runs (120 atoms): 123 to 1,197 s each on 16 vCPUs (AMD EPYC).", "r²SCAN relaxation and single point of a guest at one site, in the DFT code, 5 runs (120 atoms): 2,255 to 2,876 s each on 16 vCPUs (AMD EPYC).", "PBEsol search for the perfect crystal's volume, in the DFT code (2 atoms): 7 s on 8 vCPUs (AMD EPYC).", "PBEsol single points on r²SCAN's structures, in the DFT code, 3 runs (120 atoms): 901 to 1,123 s each on 16 vCPUs (AMD EPYC, Intel Xeon).", "RPBE search for the perfect crystal's volume, in the DFT code (2 atoms): 9 s on 8 vCPUs (AMD EPYC).", "RPBE single points on r²SCAN's structures, in the DFT code, 3 runs (120 atoms): 892 to 940 s each on 16 vCPUs (AMD EPYC)."]}